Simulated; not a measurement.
{"formula": "Sr5Ge2P6", "space_group": "Pbam", "property": "band gap", "method": {"name": "HSE06, without phonons or spin–orbit coupling, but for the values that name the coupling", "program": "dft", "known_error": "In our tests on 27 semiconductors to which it gave under 1 eV, HSE06 missed the measured gap by 0.2 eV on average."}, "notes": ["HSE06's band edges were sought on its k-mesh, at points where the ground state's bands lie at or near their edges, and where its own levels pointed to a narrower gap. So a place that symmetry doesn't fix is usually taken from those bands, and is only rough.", "Coordinates of k are in the reciprocal axes of the conventional cell."], "values": {"band_gap_eV": 0.65, "gap_type": "indirect, but nearly direct", "valence_top_at": "near k = (0.08, 0.42, 0)", "conduction_bottom_at": "Γ", "least_direct_gap_eV": 0.67, "least_direct_gap_at": "Γ", "band_gap_with_spin_orbit_eV": 0.65}, "structure": {"cell": {"a": 12.019, "b": 13.649, "c": 4.008}, "sites": [["Sr", "2a", 0, 0, 0], ["Sr", "4g", 0.1203, 0.2383, 0], ["Sr", "4g", 0.1252, 0.571, 0], ["Ge", "4h", 0.2194, 0.9002, 0.5], ["P", "4g", 0.1417, 0.8148, 0], ["P", "4h", 0.0867, 0.397, 0.5], ["P", "4h", 0.1754, 0.0689, 0.5]], "relaxed_in": "r²SCAN+rVV10", "starting_structure": "a guess, made by putting other elements into another crystal's structure, and relaxing or resizing it with learned potentials"}, "ground_state": {"method": "r²SCAN+rVV10", "program": "dft", "energy_above_hull_meV_per_atom": 48, "band_gap_eV": 0.27, "magnetic_order": "none"}, "notes_on_the_results": {"notes": ["At their nearest, the two edges' k-points lie 0.20 Å⁻¹ apart.", "Spin–orbit coupling doesn't change the gap in r²SCAN on this structure, and so is taken not to change HSE06's."]}, "run_times": {"this_property": ["HSE06 single point with band energies, 2 runs (26 atoms, 24 k-points): 32 s (bands at 3 k-points) and 42 s (bands at 4 k-points) on 32 vCPUs (AMD EPYC).", "r²SCAN single point (26 atoms, 20 k-points): 19 s on 4 vCPUs (AMD EPYC).", "r²SCAN single point (26 atoms, 81 k-points): 13 s on 16 vCPUs (AMD EPYC).", "r²SCAN single point with band energies, 3 runs (26 atoms, 40 k-points): from 11 s (bands at 10 k-points) to 34 s (bands at 75 k-points) on 16 vCPUs (AMD EPYC), summing to 58 s.", "r²SCAN+SOC single point with band energies (26 atoms, 24 k-points, with a search for the band edges over many further k-points): 35 s on 16 vCPUs (AMD EPYC).", "Together these used 69 vCPU-minutes.", "Of these, the runs added for a study of the band edges with spin–orbit coupling (methods run: r²SCAN, r²SCAN+SOC) used 30 vCPU-minutes.", "A calculation may also rest on runs that weren't added for it."]}}